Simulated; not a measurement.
{"material": "P4₃2₁2 ZnP₂(001) on Pca2₁ HfO₂(100)", "family": "junctions of semiconductors and insulators", "design": {"substrate": "HfO2 Pca2_1", "film": "ZnP2", "fit": 1}, "method": "One abrupt interface between two stoichiometric slabs in vacuum, at 0 K, with the film strained to the substrate. Indices are on the axes of each space group's standard setting. Each crystal was relaxed beforehand in r²SCAN+rVV10 in VASP. The learned potential PET-MAD ranked its faces and endings, and with D3 chose the arrangement, and but for magnetic metals and some other magnets set the film's thinning and inner displacements and each slab's far face, which DFT holds as they are. r²SCAN+rVV10 in our DFT code (PAW, 480 eV, dipole correction) relaxed up to 6 Å on each side of the interface, and the same atoms of each slab alone, for up to three pairs of endings. The values are those of the pair with the highest work of separation less the cost of its two cuts, which is the potential's less what the bare slabs gain in DFT. Band edges are those of the unstrained bulk crystals in HSE06, plus any spin–orbit shift from r²SCAN in VASP, lined up by the atoms' potentials in each slab's middle, and followed to the interface along any field there.", "check_against_measurements": {"summary": "The valence offsets were compared with published measurements on 103 pairs, whatever face was measured, and the conduction offsets on 40, many of them derived from measured gaps. They were 0.91 and 0.93 eV off (root mean square). Half of the valence offsets were within 0.38 eV, but 19 missed by over 1 eV, and the worst by 3.9 eV. Sorted afterwards, those with a face that is said to be made neutral by a partly filled plane, or with a warning of a field, did no better than predicting no change, and those with a gap of over 6 eV were about 1.2 eV off. The work and the dipole are unchecked. About a fifth of the library was added after this comparison: most of its magnets, ordered alloys and semimetals, every crystal of over 24 atoms, and those with Pr, Nd or a noble gas.", "properties": {"valence offset": {"bar": "missed, with a mean error in a change of 0.92 eV, against a bar of 0.35 and 1.76 for predicting no change", "least_change_taken_as_resolved": "0.95 eV"}, "conduction offset": {"bar": "missed, with a mean error in a change of 0.70 eV, against a bar of 0.35 and 1.42 for predicting no change", "least_change_taken_as_resolved": "0.95 eV"}}}, "warnings": ["Nothing tests how far the two crystals would react in time, or whether this interface could be grown. Other faces, endings or oxygen contents can give very different values."], "caution": "Some of these results are doubtful; see the notes after them.", "substrate": {"formula": "HfO2", "space_group": "Pca2_1", "lattice_lengths_A": [5.223, 5.015, 5.037], "face": "(100)", "cells_in_the_ending": 1, "outer_planes_before_relaxing": "O, O at 0.5 Å, Hf at 1.1 Å, Hf at 1.4 Å (the cut goes through a plane of O₂, and leaves it partly filled, with O)", "on_the_relaxed_bare_face": "each element's outermost atom lies at a depth of 0.0 Å for O and 0.9 Å for Hf", "hse06_gap_eV": 6.04, "r2scan_rvv10_gap_without_spin_orbit_coupling_eV": 4.95, "spin_orbit_coupling_included": true, "bare_ionisation_energy_eV": 8.8, "bare_electron_affinity_eV": 2.76}, "film": {"formula": "ZnP2", "space_group": "P4_32_12", "lattice_lengths_A": [5.037, 5.037, 18.366], "face": "(001)", "cells_in_the_ending": 1, "outer_planes_before_relaxing": "ZnP, P₂ at 1.4 Å, ZnP at 2.7 Å", "on_the_relaxed_bare_face": "each element's outermost atom lies at a depth of 0.0 Å for P and 0.4 Å for Zn", "note": "The lattice lengths are the unstrained crystal's, and the bare levels the strained film's.", "hse06_gap_eV": 2.12, "r2scan_rvv10_gap_without_spin_orbit_coupling_eV": 1.59, "spin_orbit_coupling_included": true, "bare_ionisation_energy_eV": 5.38, "bare_electron_affinity_eV": 3.26}, "fit": "1 cell of ZnP₂(001) on 1 of HfO₂(100), with [010] along [010], in 25.3 Å² and 66 atoms; the film is strained by +0.0% and −0.4% in the plane and +0.2% along its normal", "values": {"valence_offset_eV": 3.15, "conduction_offset_eV": -0.76, "work_of_separation_J_per_m2": 0.95, "shortest_distance_across_A": 2.03, "interface_dipole_eV": -0.27, "alignment": "straddling (type I), with the lower conduction edge in ZnP₂ and the higher valence edge in ZnP₂"}, "standard_errors": {}, "definitions": {"valence_offset_eV": "The film's valence edge less the substrate's.", "conduction_offset_eV": "The film's conduction edge less the substrate's.", "work_of_separation_J_per_m2": "The energy to part the interface into two relaxed slabs, with the film still strained.", "shortest_distance_across_A": "The shortest distance between an atom of the substrate and one of the film.", "interface_dipole_eV": "How far joining raises the film's levels against the substrate's, from where a common vacuum level puts them."}, "search": ["the learned potential PET-MAD, with D3's dispersion, relaxed 32 placings, and has a work of separation of 1.04 J/m² for this one", "HfO₂ ends, before relaxing and in one cell of its face, in O, O at 0.5 Å, Hf at 1.1 Å, Hf at 1.4 Å (the cut goes through a plane of O₂, and leaves it partly filled, with O)", "ZnP₂ ends, before relaxing and in one cell of its face, in ZnP, P₂ at 1.4 Å, ZnP at 2.7 Å", "ZnP₂ is chiral, and the search may have laid it in either hand"], "other_endings": [], "bonding": "shortest distance across 2.03 Å (Zn–O, the film's atom first); contacts within 1.17 times their covalent radii and 0.7 Å of both atoms' shortest: Zn–O 4.0 per nm² at 2.03 Å, P–Hf 4.0 per nm² at 2.78 Å", "structure": {"cell_A": [[5.015, 0.0, 0.0], [0.0, 5.037, 0.0], [0.0, 0.0, 50.4]], "symbols": "O O Hf Hf O O O O Hf Hf O O O O Hf Hf O O O O Hf Hf O O O O Hf Hf O O O O Hf Hf O O O O Hf Hf O O Zn P P P P Zn Zn P P P P Zn Zn P P P P Zn Zn P P P P Zn", "substrate_atoms": 42, "positions_from_the_learned_potential_A": [[0.01, 3.82, 7.09], [2.46, 1.13, 7.28], [1.2, 2.53, 8.02], [3.79, 4.99, 8.21], [2.72, 3.43, 8.89], [0.08, 1.29, 9.14], [0.11, 3.79, 9.68], [2.74, 0.84, 10.02], [3.82, 2.52, 10.61], [1.18, 5.01, 10.94], [2.18, 3.27, 11.51], [4.83, 1.26, 11.93], [4.82, 3.77, 12.24], [2.15, 0.69, 12.73], [1.17, 2.52, 13.24], [3.85, 0.0, 13.59], [2.87, 3.21, 14.1], [0.2, 1.26, 14.64], [0.2, 3.78, 14.8], [2.87, 0.69, 15.34], [3.85, 2.52, 15.86], [1.17, 0.0, 16.2], [2.15, 3.21, 16.71], [4.81, 1.26, 17.25], [4.81, 3.78, 17.41], [2.15, 0.69, 17.95], [1.17, 2.52, 18.47], [3.85, 0.0, 18.81], [2.87, 3.21, 19.33], [0.18, 1.26, 19.83], [0.17, 3.81, 20.2], [2.82, 0.75, 20.56], [3.8, 2.47, 21.07], [1.16, 0.07, 21.49], [2.3, 3.41, 22.01], [0.02, 1.53, 22.4], [0.07, 4.12, 23.16], [2.42, 0.93, 23.22], [1.35, 2.6, 23.74], [3.84, 0.15, 24.32], [2.74, 3.56, 24.76], [0.2, 1.57, 25.1], [3.64, 4.38, 42.9], [0.27, 2.78, 43.31], [1.64, 3.77, 41.95], [4.31, 1.33, 41.92], [0.84, 0.4, 40.72], [2.51, 2.07, 40.56], [4.96, 4.66, 38.72], [3.28, 2.96, 38.55], [4.16, 1.39, 37.36], [1.66, 3.84, 37.33], [0.76, 2.27, 36.13], [2.43, 0.58, 35.97], [0.01, 3.19, 34.12], [3.33, 4.87, 33.96], [1.77, 3.99, 32.76], [4.21, 1.45, 32.73], [2.64, 2.36, 31.54], [0.96, 0.67, 31.36], [3.52, 3.14, 29.52], [0.24, 4.75, 29.37], [4.29, 1.32, 28.29], [1.84, 3.92, 28.04], [2.81, 0.48, 26.93], [0.99, 2.01, 26.88]], "relaxed_positions_A": [[0.01, 3.82, 7.09], [2.46, 1.13, 7.28], [1.2, 2.53, 8.02], [3.79, 4.99, 8.21], [2.72, 3.43, 8.89], [0.08, 1.29, 9.14], [0.11, 3.79, 9.68], [2.74, 0.84, 10.02], [3.82, 2.52, 10.61], [1.18, 5.01, 10.94], [2.18, 3.27, 11.51], [4.83, 1.26, 11.93], [4.82, 3.77, 12.24], [2.15, 0.69, 12.73], [1.17, 2.52, 13.24], [3.85, 0.0, 13.59], [2.87, 3.21, 14.1], [0.2, 1.26, 14.64], [0.2, 3.78, 14.8], [2.87, 0.69, 15.34], [3.85, 2.52, 15.86], [1.17, 0.0, 16.2], [2.15, 3.21, 16.71], [4.81, 1.26, 17.25], [4.81, 3.78, 17.41], [2.15, 0.69, 17.95], [1.17, 2.52, 18.47], [3.85, 0.0, 18.81], [2.87, 3.21, 19.33], [0.19, 1.26, 19.81], [0.17, 3.8, 20.17], [2.84, 0.74, 20.55], [3.81, 2.47, 21.08], [1.19, 0.05, 21.5], [2.28, 3.37, 21.98], [0.0, 1.49, 22.38], [0.06, 4.07, 23.13], [2.41, 0.9, 23.19], [1.34, 2.57, 23.75], [3.83, 0.13, 24.32], [2.76, 3.52, 24.71], [0.19, 1.53, 25.07], [3.64, 4.38, 42.9], [0.27, 2.78, 43.31], [1.64, 3.78, 41.95], [4.3, 1.34, 41.92], [0.83, 0.41, 40.72], [2.51, 2.07, 40.56], [4.95, 4.66, 38.72], [3.28, 2.97, 38.55], [4.15, 1.4, 37.36], [1.66, 3.85, 37.33], [0.76, 2.27, 36.13], [2.43, 0.58, 35.97], [0.0, 3.19, 34.12], [3.33, 4.87, 33.96], [1.77, 3.99, 32.76], [4.21, 1.46, 32.73], [2.64, 2.37, 31.53], [0.97, 0.68, 31.36], [3.53, 3.13, 29.52], [0.27, 4.74, 29.35], [4.31, 1.31, 28.28], [1.85, 3.9, 28.0], [2.85, 0.46, 26.9], [1.02, 1.98, 26.87]], "largest_force_eV_per_A": 0.058}, "notes_on_the_results": {"warnings": ["HfO₂'s bare levels, and so the dipole, are those of its partly filled plane, and may be far from a real surface's. So may the line-up, where the crystals hardly bond."]}, "run_times": ["structure search with the learned potential PET-MAD and D3 (66 atoms): 189 s on 16 vCPUs (AMD EPYC).", "r²SCAN+rVV10 potentials and edges of a bulk crystal in our DFT code, 2 runs (12 to 24 atoms): 7 to 10 s each on 16 vCPUs (AMD EPYC, Intel Xeon).", "HSE06 band edges of a bulk crystal in our DFT code (12 atoms): 11 s on 16 vCPUs (AMD EPYC).", "HSE06 band edges of a bulk crystal in our DFT code (24 atoms): 18 s on 60 vCPUs (AMD EPYC).", "r²SCAN+rVV10 relaxation of a slab in our DFT code, 3 runs (24 to 66 atoms): 39 to 307 s each on 16 vCPUs (Intel Xeon).", "r²SCAN+rVV10 single point of a slab in our DFT code, 3 runs (24 to 66 atoms): 12 to 77 s each on 16 vCPUs (Intel Xeon)."]}